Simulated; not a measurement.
{"material": "Pnma PbBr₂(001) on R-3 In₆WO₁₂(0001)", "family": "junctions of semiconductors and insulators", "design": {"substrate": "In6WO12", "film": "PbBr2", "fit": 1}, "method": "One abrupt interface between two stoichiometric slabs in vacuum, at 0 K, with the film strained to the substrate. Indices are on the axes of each space group's standard setting. Each crystal was relaxed beforehand in r²SCAN+rVV10 in VASP. The learned potential PET-MAD ranked its faces and endings, and with D3 chose the arrangement, and but for magnetic metals and some other magnets set the film's thinning and inner displacements and each slab's far face, which DFT holds as they are. r²SCAN+rVV10 in our DFT code (PAW, 480 eV, dipole correction) relaxed up to 6 Å on each side of the interface, and the same atoms of each slab alone, for up to three pairs of endings. The values are those of the pair with the highest work of separation less the cost of its two cuts, which is the potential's less what the bare slabs gain in DFT. Band edges are those of the unstrained bulk crystals in HSE06, plus any spin–orbit shift, lined up by the atoms' potentials in each slab's middle, and followed to the interface along any field there. The spin–orbit shifts of PbBr₂ are HSE06's own, on that build. They're how far the whole zone's edges move, against the mean potential, when the coupling is turned on. The spin–orbit shifts of In₆WO₁₂ are from r²SCAN in VASP.", "check_against_measurements": {"summary": "The valence offsets were compared with published measurements on 103 pairs, whatever face was measured, and the conduction offsets on 40, many of them derived from measured gaps. They were 0.91 and 0.93 eV off (root mean square). Half of the valence offsets were within 0.38 eV, but 19 missed by over 1 eV, and the worst by 3.9 eV. Sorted afterwards, those with a face that is said to be made neutral by a partly filled plane, or with a warning of a field, did no better than predicting no change, and those with a gap of over 6 eV were about 1.2 eV off. The work and the dipole are unchecked. About a fifth of the library was added after this comparison: most of its magnets, ordered alloys and semimetals, every crystal of over 24 atoms, and those with Pr, Nd or a noble gas.", "properties": {"valence offset": {"bar": "missed, with a mean error in a change of 0.92 eV, against a bar of 0.35 and 1.76 for predicting no change", "least_change_taken_as_resolved": "0.95 eV"}, "conduction offset": {"bar": "missed, with a mean error in a change of 0.70 eV, against a bar of 0.35 and 1.42 for predicting no change", "least_change_taken_as_resolved": "0.95 eV"}}}, "warnings": ["Nothing tests how far the two crystals would react in time, or whether this interface could be grown. Other faces, endings or oxygen contents can give very different values."], "caution": "Some of these results are doubtful; see the notes after them.", "substrate": {"formula": "In6WO12", "space_group": "R-3", "lattice_lengths_A": [9.497, 9.497, 8.948], "face": "(0001)", "cells_in_the_ending": 1, "outer_planes_before_relaxing": "O₃, O₃ at 0.5 Å, In₃W at 0.9 Å, In₃ at 1.3 Å", "on_the_relaxed_bare_face": "each element's outermost atom lies at a depth of 0.0 Å for O, 0.8 Å for W and 0.9 Å for In", "hse06_gap_eV": 3.72, "r2scan_rvv10_gap_without_spin_orbit_coupling_eV": 2.7, "spin_orbit_coupling_included": true, "bare_ionisation_energy_eV": 8.07, "bare_electron_affinity_eV": 4.35}, "film": {"formula": "PbBr2", "space_group": "Pnma", "lattice_lengths_A": [8.011, 4.732, 9.574], "face": "(001)", "cells_in_the_ending": 1, "outer_planes_before_relaxing": "Br, PbBr at 0.7 Å, PbBr at 2.4 Å", "on_the_relaxed_bare_face": "each element's outermost atom lies at a depth of 0.0 Å for Br and 0.9 Å for Pb", "note": "The lattice lengths are the unstrained crystal's, and the bare levels the strained film's.", "hse06_gap_eV": 3.39, "r2scan_rvv10_gap_without_spin_orbit_coupling_eV": 3.55, "spin_orbit_coupling_included": true, "bare_ionisation_energy_eV": 6.88, "bare_electron_affinity_eV": 3.49}, "fit": "2 cells of PbBr₂(001) on 1 of In₆WO₁₂(0001), with [110] along [11-20], in 78.1 Å² and 181 atoms; the film is strained by +2.7% and +0.4% in the plane and −0.9% along its normal", "values": {"valence_offset_eV": 0.92, "conduction_offset_eV": 0.59, "work_of_separation_J_per_m2": 0.5, "shortest_distance_across_A": 2.42, "interface_dipole_eV": -0.27, "alignment": "staggered (type II), with the lower conduction edge in In₆WO₁₂ and the higher valence edge in PbBr₂"}, "standard_errors": {}, "definitions": {"valence_offset_eV": "The film's valence edge less the substrate's.", "conduction_offset_eV": "The film's conduction edge less the substrate's.", "work_of_separation_J_per_m2": "The energy to part the interface into two relaxed slabs, with the film still strained.", "shortest_distance_across_A": "The shortest distance between an atom of the substrate and one of the film.", "interface_dipole_eV": "How far joining raises the film's levels against the substrate's, from where a common vacuum level puts them."}, "search": ["the learned potential PET-MAD, with D3's dispersion, relaxed 32 placings, and has a work of separation of 0.50 J/m² for this one", "In₆WO₁₂ ends, before relaxing and in one cell of its face, in O₃, O₃ at 0.5 Å, In₃W at 0.9 Å, In₃ at 1.3 Å", "PbBr₂ ends, before relaxing and in one cell of its face, in Br, PbBr at 0.7 Å, PbBr at 2.4 Å"], "other_endings": [], "bonding": "shortest distance across 2.42 Å (Pb–O, the film's atom first); contacts within 1.17 times their covalent radii and 0.7 Å of both atoms' shortest: Pb–O 1.3 per nm² at 2.42 Å, Br–In 3.8 per nm² at 2.90–3.02 Å", "structure": {"cell_A": [[9.497, 0.0, 0.0], [-4.748, 8.224, 0.0], [0.0, 0.0, 53.76]], "symbols": "O O O O O O In In In W In In In O O O O O O O O O O O O In In In W In In In O O O O O O O O O O O O In In In W In In In O O O O O O O O O O O O In In In W In In In O O O O O O O O O O O O In In In W In In In O O O O O O O O O O O O In In In W In In In O O O O O O O O O O O O In In In W In In In O O O O O O Br Pb Br Br Pb Br Br Pb Br Br Pb Br Br Pb Br Br Pb Br Br Pb Br Br Pb Br Br Pb Br Br Pb Br Br Pb Br Br Pb Br Br Pb Br Br Pb Br Br Pb Br Br Pb Br", "substrate_atoms": 133, "positions_from_the_learned_potential_A": [[0.8, 1.42, 7.41], [-3.93, 6.83, 7.41], [3.12, 8.22, 7.4], [4.02, 0.94, 7.85], [3.56, 4.27, 7.85], [6.67, 3.01, 7.85], [5.52, 4.82, 8.31], [6.16, 1.03, 8.31], [2.56, 2.37, 8.32], [9.49, 0.0, 8.23], [-0.98, 3.37, 8.75], [-1.34, 7.39, 8.76], [2.32, 5.69, 8.76], [0.89, 7.21, 8.9], [1.05, 3.85, 8.9], [-1.94, 5.39, 8.9], [4.11, 6.69, 9.52], [8.49, 1.32, 9.52], [1.65, 0.22, 9.52], [5.49, 4.18, 10.39], [5.62, 1.39, 10.39], [3.14, 2.66, 10.39], [-0.86, 3.71, 10.92], [-1.11, 7.11, 10.92], [1.97, 5.63, 10.92], [0.88, 7.52, 11.23], [1.32, 3.7, 11.23], [-2.21, 5.23, 11.23], [4.75, 2.74, 11.48], [3.89, 6.21, 11.62], [8.17, 1.75, 11.62], [2.18, 0.27, 11.62], [0.85, 1.81, 12.0], [-3.61, 6.59, 12.0], [2.76, 8.05, 12.0], [4.09, 1.28, 12.5], [3.81, 4.05, 12.5], [6.35, 2.9, 12.5], [0.66, 6.95, 13.36], [0.94, 4.18, 13.36], [-1.6, 5.32, 13.36], [3.9, 6.42, 13.87], [8.36, 1.64, 13.87], [1.98, 0.16, 13.87], [0.86, 2.05, 14.23], [-3.4, 6.45, 14.23], [2.54, 7.94, 14.23], [0.0, 5.48, 14.42], [3.88, 0.69, 14.62], [3.4, 4.52, 14.62], [6.96, 3.02, 14.62], [5.6, 4.54, 14.97], [5.88, 1.1, 14.97], [2.76, 2.58, 14.97], [-0.66, 4.02, 15.48], [-0.94, 6.79, 15.48], [1.6, 5.64, 15.48], [0.66, 1.47, 16.34], [-3.81, 6.92, 16.34], [3.15, 8.06, 16.34], [3.9, 0.94, 16.86], [3.61, 4.38, 16.86], [6.73, 2.9, 16.86], [5.61, 4.8, 17.21], [6.1, 0.97, 17.21], [2.54, 2.46, 17.21], [0.0, 0.0, 17.4], [-0.86, 3.43, 17.6], [-1.35, 7.26, 17.6], [2.21, 5.76, 17.6], [0.85, 7.28, 17.95], [1.13, 3.85, 17.95], [-1.98, 5.32, 17.95], [4.09, 6.76, 18.47], [8.56, 1.3, 18.47], [1.6, 0.16, 18.47], [5.41, 4.21, 19.33], [5.69, 1.44, 19.33], [3.15, 2.58, 19.33], [-0.85, 3.68, 19.84], [-1.13, 7.12, 19.84], [1.98, 5.65, 19.84], [0.86, 7.54, 20.19], [1.35, 3.71, 20.19], [-2.21, 5.2, 20.19], [4.75, 2.74, 20.39], [3.88, 6.17, 20.58], [8.15, 1.78, 20.58], [2.21, 0.28, 20.58], [0.85, 1.8, 20.94], [-3.61, 6.59, 20.94], [2.76, 8.06, 20.94], [4.09, 1.28, 21.45], [3.81, 4.05, 21.45], [6.35, 2.9, 21.45], [0.68, 6.93, 22.32], [0.91, 4.17, 22.31], [-1.6, 5.35, 22.32], [3.89, 6.42, 22.8], [8.37, 1.63, 22.82], [1.98, 0.17, 22.84], [0.87, 2.07, 23.15], [-3.44, 6.45, 23.14], [2.55, 7.96, 23.15], [-0.01, 5.49, 23.34], [3.85, 0.71, 23.59], [3.44, 4.52, 23.56], [6.96, 2.98, 23.58], [5.62, 4.51, 23.93], [5.85, 1.11, 23.92], [2.77, 2.62, 23.95], [-0.67, 4.0, 24.42], [-0.88, 6.81, 24.45], [1.63, 5.57, 24.41], [0.71, 1.52, 25.29], [5.53, 6.86, 25.2], [3.1, 8.09, 25.25], [3.85, 0.99, 25.9], [3.7, 4.44, 25.92], [6.75, 2.83, 25.9], [5.75, 4.79, 26.13], [6.06, 0.9, 26.12], [2.51, 2.58, 26.16], [-4.71, 8.22, 26.33], [-0.73, 3.43, 26.5], [-1.3, 7.18, 26.59], [2.23, 5.94, 26.42], [0.78, 7.3, 26.98], [1.24, 4.04, 27.09], [-1.85, 5.2, 26.85], [3.73, 7.15, 27.47], [-0.55, 1.51, 27.44], [-3.2, 7.93, 27.33], [1.7, 7.39, 46.36], [-1.04, 6.23, 45.44], [-4.06, 7.97, 45.71], [6.25, 4.76, 44.02], [3.46, 6.38, 44.16], [0.43, 5.38, 43.2], [-3.02, 7.36, 41.54], [-2.44, 4.29, 40.86], [2.86, 6.72, 40.74], [-0.35, 5.83, 39.28], [0.2, 0.03, 39.17], [5.53, 5.18, 38.48], [1.97, 7.24, 36.8], [-0.99, 6.19, 36.11], [-3.91, 7.89, 36.0], [6.42, 4.66, 34.54], [3.51, 6.35, 34.43], [0.54, 5.27, 33.85], [-3.34, 7.44, 32.13], [6.67, 4.68, 31.32], [2.39, 7.0, 31.39], [-0.82, 6.24, 29.66], [9.09, 0.26, 29.5], [5.02, 4.98, 28.95], [-0.67, 3.27, 46.36], [6.08, 2.12, 45.44], [3.06, 3.86, 45.71], [3.87, 0.65, 44.02], [1.08, 2.26, 44.16], [7.55, 1.27, 43.2], [4.1, 3.25, 41.54], [4.69, 0.18, 40.86], [0.48, 2.61, 40.74], [6.77, 1.72, 39.28], [2.57, 4.14, 39.17], [3.15, 1.07, 38.48], [-0.4, 3.13, 36.8], [6.14, 2.08, 36.11], [3.21, 3.77, 36.0], [4.05, 0.55, 34.54], [1.13, 2.23, 34.43], [7.7, 1.22, 33.84], [3.76, 3.56, 32.15], [4.57, 0.41, 31.17], [-0.08, 2.88, 31.18], [6.38, 1.61, 29.22], [1.95, 4.39, 29.74], [2.79, 1.74, 29.0]], "relaxed_positions_A": [[0.8, 1.42, 7.41], [-3.93, 6.83, 7.41], [3.12, 8.22, 7.4], [4.02, 0.94, 7.85], [3.56, 4.27, 7.85], [6.67, 3.01, 7.85], [5.52, 4.82, 8.31], [6.16, 1.03, 8.31], [2.56, 2.37, 8.32], [9.49, 0.0, 8.23], [-0.98, 3.37, 8.75], [-1.34, 7.39, 8.76], [2.32, 5.69, 8.76], [0.89, 7.21, 8.9], [1.05, 3.85, 8.9], [-1.94, 5.39, 8.9], [4.11, 6.69, 9.52], [8.49, 1.32, 9.52], [1.65, 0.22, 9.52], [5.49, 4.18, 10.39], [5.62, 1.39, 10.39], [3.14, 2.66, 10.39], [-0.86, 3.71, 10.92], [-1.11, 7.11, 10.92], [1.97, 5.63, 10.92], [0.88, 7.52, 11.23], [1.32, 3.7, 11.23], [-2.21, 5.23, 11.23], [4.75, 2.74, 11.48], [3.89, 6.21, 11.62], [8.17, 1.75, 11.62], [2.18, 0.27, 11.62], [0.85, 1.81, 12.0], [-3.61, 6.59, 12.0], [2.76, 8.05, 12.0], [4.09, 1.28, 12.5], [3.81, 4.05, 12.5], [6.35, 2.9, 12.5], [0.66, 6.95, 13.36], [0.94, 4.18, 13.36], [-1.6, 5.32, 13.36], [3.9, 6.42, 13.87], [8.36, 1.64, 13.87], [1.98, 0.16, 13.87], [0.86, 2.05, 14.23], [-3.4, 6.45, 14.23], [2.54, 7.94, 14.23], [0.0, 5.48, 14.42], [3.88, 0.69, 14.62], [3.4, 4.52, 14.62], [6.96, 3.02, 14.62], [5.6, 4.54, 14.97], [5.88, 1.1, 14.97], [2.76, 2.58, 14.97], [-0.66, 4.02, 15.48], [-0.94, 6.79, 15.48], [1.6, 5.64, 15.48], [0.66, 1.47, 16.34], [-3.81, 6.92, 16.34], [3.15, 8.06, 16.34], [3.9, 0.94, 16.86], [3.61, 4.38, 16.86], [6.73, 2.9, 16.86], [5.61, 4.8, 17.21], [6.1, 0.97, 17.21], [2.54, 2.46, 17.21], [0.0, 0.0, 17.4], [-0.86, 3.43, 17.6], [-1.35, 7.26, 17.6], [2.21, 5.76, 17.6], [0.85, 7.28, 17.95], [1.13, 3.85, 17.95], [-1.98, 5.32, 17.95], [4.09, 6.76, 18.47], [8.56, 1.3, 18.47], [1.6, 0.16, 18.47], [5.41, 4.21, 19.33], [5.69, 1.44, 19.33], [3.15, 2.58, 19.33], [-0.85, 3.68, 19.84], [-1.13, 7.12, 19.84], [1.98, 5.65, 19.84], [0.86, 7.54, 20.19], [1.35, 3.71, 20.19], [-2.21, 5.2, 20.19], [4.75, 2.74, 20.39], [3.88, 6.17, 20.58], [8.15, 1.78, 20.58], [2.21, 0.28, 20.58], [0.85, 1.8, 20.94], [-3.61, 6.59, 20.94], [2.76, 8.06, 20.94], [4.09, 1.28, 21.45], [3.81, 4.05, 21.45], [6.35, 2.9, 21.45], [0.69, 6.92, 22.3], [0.91, 4.17, 22.29], [-1.6, 5.36, 22.3], [3.9, 6.41, 22.79], [8.36, 1.63, 22.81], [1.98, 0.17, 22.82], [0.87, 2.07, 23.17], [-3.42, 6.44, 23.14], [2.54, 7.95, 23.16], [-0.01, 5.49, 23.34], [3.85, 0.71, 23.61], [3.45, 4.52, 23.58], [6.96, 2.97, 23.59], [5.64, 4.51, 23.92], [5.84, 1.1, 23.92], [2.78, 2.62, 23.94], [-0.65, 3.99, 24.39], [-0.9, 6.79, 24.44], [1.64, 5.59, 24.39], [0.73, 1.49, 25.27], [5.52, 6.85, 25.19], [3.11, 8.12, 25.23], [3.85, 0.97, 25.9], [3.7, 4.42, 25.9], [6.75, 2.83, 25.88], [5.74, 4.79, 26.14], [6.07, 0.9, 26.15], [2.51, 2.56, 26.16], [-4.72, 8.21, 26.33], [-0.73, 3.43, 26.49], [-1.3, 7.18, 26.61], [2.22, 5.89, 26.43], [0.78, 7.27, 26.92], [1.24, 4.02, 27.03], [-1.85, 5.2, 26.83], [3.72, 7.12, 27.45], [-0.55, 1.5, 27.41], [-3.2, 7.92, 27.33], [1.45, 7.58, 46.32], [-1.29, 6.42, 45.4], [-4.31, 8.16, 45.68], [6.0, 4.95, 43.98], [3.21, 6.57, 44.12], [0.18, 5.57, 43.16], [-3.27, 7.55, 41.51], [-2.69, 4.48, 40.82], [2.61, 6.91, 40.7], [-0.6, 6.02, 39.24], [-0.05, 0.22, 39.13], [5.28, 5.37, 38.44], [1.72, 7.43, 36.76], [-1.24, 6.38, 36.08], [-4.16, 8.08, 35.96], [6.17, 4.85, 34.5], [3.25, 6.54, 34.39], [0.26, 5.47, 33.72], [-3.29, 7.62, 32.04], [6.75, 4.83, 31.4], [2.41, 7.05, 31.36], [-0.8, 6.32, 29.64], [9.09, 0.29, 29.49], [5.09, 4.95, 28.96], [-0.92, 3.47, 46.32], [5.83, 2.31, 45.4], [2.81, 4.05, 45.68], [3.62, 0.84, 43.98], [0.83, 2.45, 44.12], [7.3, 1.46, 43.16], [3.85, 3.44, 41.51], [4.44, 0.37, 40.82], [0.23, 2.8, 40.7], [6.52, 1.91, 39.24], [2.32, 4.33, 39.13], [2.9, 1.26, 38.44], [-0.65, 3.32, 36.76], [5.89, 2.27, 36.08], [2.96, 3.96, 35.96], [3.79, 0.74, 34.5], [0.88, 2.43, 34.39], [7.42, 1.42, 33.74], [3.66, 3.58, 32.11], [4.52, 0.48, 31.24], [-0.14, 2.93, 31.09], [6.33, 1.52, 29.09], [2.03, 4.42, 29.8], [2.77, 1.77, 28.97]], "largest_force_eV_per_A": 0.053}, "notes_on_the_results": {"warnings": ["The comparison with measurements had no search of the whole zone, and took every spin–orbit shift from r²SCAN, so it doesn't test how the edges of PbBr₂ are found here."]}, "run_times": ["structure search with the learned potential PET-MAD and D3 (181 atoms): 686 s on 16 vCPUs (AMD EPYC).", "r²SCAN+rVV10 potentials and edges of a bulk crystal in our DFT code, 2 runs (12 to 19 atoms): 5 to 9 s each on 16 vCPUs (AMD EPYC, Intel Xeon).", "HSE06 band edges of a bulk crystal in our DFT code (19 atoms): 12 s on 60 vCPUs (AMD EPYC).", "HSE06 band edges of a bulk crystal in our DFT code (12 atoms): 11 s on 16 vCPUs (AMD EPYC).", "r²SCAN+rVV10 relaxation of a slab in our DFT code, 3 runs (48 to 181 atoms): 31 to 705 s each on 16 vCPUs (AMD EPYC, Intel Xeon).", "r²SCAN+rVV10 single point of a slab in our DFT code (181 atoms): 199 s on 60 vCPUs (Intel Xeon).", "r²SCAN+rVV10 single point of a slab in our DFT code, 2 runs (48 to 133 atoms): 47 to 163 s each on 16 vCPUs (Intel Xeon).", "HSE06 band edges of In₆WO₁₂, at listed points and over the zone, in our DFT code (19 atoms): 17 s on 16 vCPUs (AMD EPYC).", "HSE06 band edges of PbBr₂, at listed points and over the zone, in our DFT code (12 atoms): 16 s on 16 vCPUs (AMD EPYC).", "HSE06 band edges of PbBr₂ over the zone, without and with spin–orbit coupling, each started from r²SCAN, in our DFT code (12 atoms): 86 s on 16 vCPUs (Intel Xeon)."]}